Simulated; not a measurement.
{"formula": "Sr8CoMn2N8", "space_group": "C2/m", "property": "band gap", "method": {"name": "HSE06, without phonons or spin–orbit coupling", "program": "dft", "known_error": "In our tests HSE06 and r²SCAN disagreed on which magnets are half-metals, as on Co₂MnSi and Co₂FeSi, and we have no test of one spin's gap against measurement."}, "notes": ["HSE06 exaggerates a metal's splitting of the spins, and can make a half-metal of one that really has no such gap, or no moments.", "The calculation keeps the crystal's symmetry, so it could miss a gap that needs orbitals or charges to order, or atoms to pair.", "The remaining notes are on the crystal's structure and ground state.", "r²SCAN can give a metal moments that are too large, or that the real one lacks, and can choose the wrong order."], "caution": "The crystal's structure or ground state is in some doubt; see the notes after the results.", "structure": {"cell": {"a": 18.62, "b": 5.307, "c": 7.473, "beta": 105.44}, "sites": [["Sr", "4i", 0.0969, 0, 0.4656], ["Sr", "4i", 0.1649, 0, 0.97], ["Sr", "4i", 0.2993, 0, 0.6925], ["Sr", "4i", 0.4735, 0, 0.2408], ["Co", "2a", 0, 0, 0], ["Mn", "4i", 0.3128, 0, 0.2918], ["N", "4i", 0.0238, 0, 0.7842], ["N", "4i", 0.2246, 0, 0.3297], ["N", "4i", 0.3238, 0, 0.0724], ["N", "4i", 0.3925, 0, 0.4854]], "relaxed_in": "r²SCAN", "starting_structure": "a guess, made by putting other elements into another crystal's structure, and relaxing or resizing it with learned potentials"}, "values": {"band_gap_eV": 0.0, "gap_of_one_spin_eV": 1.61}, "ground_state": {"method": "r²SCAN", "program": "dft", "energy_above_hull_meV_per_atom": 0, "band_gap_eV": 0.0, "magnetic_order": "ferrimagnetic", "kind_of_order_is_decided_in_this_method": false}, "notes_on_the_results": {"notes": ["It is a half-metal in HSE06: the minority spin has a gap of 1.61 eV, with the Fermi level about 0.6 eV above the gap's lower edge.", "In r²SCAN it is a half-metal too.", "The remaining notes are on the crystal's structure and ground state.", "The magnetic order is undecided, since the lowest states are too close to rank with confidence.", "Without a U, r²SCAN may turn an insulating nitride with moments into a metal: in our tests HSE06 opened a gap of over 0.3 eV in 12 of 40 such metals."]}, "run_times": {"this_property": ["HSE06 single point with band energies (19 atoms, 48 k-points, bands at 8 k-points, spin-polarised): 1.7 min on 16 vCPUs (AMD EPYC).", "HSE06 single point with band energies (19 atoms, 48 k-points, bands at 8 k-points, spin-polarised): 85 s on 32 vCPUs (AMD EPYC).", "PBEsol+U single point, 3 runs (19 atoms, 9 k-points, spin-polarised): 9 to 15 s each on 4 vCPUs (AMD EPYC), summing to 34 s.", "PBEsol+U search for the lowest filling of the orbitals (19 atoms, 9 k-points, spin-polarised, light settings): 49 s on 4 vCPUs (AMD EPYC).", "Together these used 78 vCPU-minutes."]}}